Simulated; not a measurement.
{"series": "Adsorption of light diatomic gases on bare rutile TiO₂(110)", "what_changes": "the molecule", "about": "These values are gathered from the members' own records, and the series may have further members that aren't given here. A pair of members is compared in the methods that have both. The methods disagree on it if two put it in opposite orders, each by more than any stated margin, and it's otherwise too close to tell if one is within that margin. Signs are counted likewise. A percentage is null where the mean size is within the margin. Agreement between methods doesn't show that they're right.", "quantities": [{"quantity": "adsorption energy, in eV", "methods_and_checks": ["Plane-wave PAW DFT, with one adsorbate in a periodic slab's cell. A learned potential proposed the poses, r²SCAN+rVV10 relaxed the best, and the other functionals took its lowest structure, which they relaxed again on metals and left as it was elsewhere, so another form may be lower in them. Each value is for the lowest structure found in which the adsorbate stays whole, counted from the clean slab and the free adsorbate, and is negative for binding. A member that reacted in every start, or in effect in its lowest structure, is missing. Reactions weren't searched for and no barrier was calculated, so a member with no remark on a lower product may be only metastable too. Members can also differ in their cell, as each one's coverage shows, and unlike surfaces in their slab's thickness and in how fully they're ended."], "members": [{"member": "H2", "note": "0.9 per nm²; H partly bonded to the surface's Ti at 2.44 Å", "r²SCAN+rVV10": -0.2, "rev-vdW-DF2": -0.15, "RPBE-D3": -0.16, "HSE06-D3": -0.21, "ωB97M-V": -0.2}, {"member": "N2", "note": "0.9 per nm²; N bonded to the surface's Ti at 2.46 Å", "r²SCAN+rVV10": -0.38, "rev-vdW-DF2": -0.31, "RPBE-D3": -0.24, "HSE06-D3": -0.38, "ωB97M-V": -0.37}, {"member": "CO", "note": "0.9 per nm²; C bonded to the surface's Ti at 2.41 Å", "r²SCAN+rVV10": -0.57, "rev-vdW-DF2": -0.5, "RPBE-D3": -0.4, "HSE06-D3": -0.57, "ωB97M-V": -0.52}, {"member": "NO", "note": "0.9 per nm²; N bonded to the surface's Ti at 2.45 Å; its class is unchecked against measurements", "r²SCAN+rVV10": -0.55, "rev-vdW-DF2": -0.49, "RPBE-D3": -0.38, "HSE06-D3": -0.47, "ωB97M-V": -0.49}, {"member": "O2", "note": "0.9 per nm²; O bonded to the surface's Ti at 2.56 Å; its class is unchecked against measurements", "r²SCAN+rVV10": -0.28, "rev-vdW-DF2": -0.2, "RPBE-D3": -0.11, "HSE06-D3": -0.2, "ωB97M-V": -0.26}], "agreement": {"margin": 0.05, "all methods": {"on_each_member's_sign": {"agree": 5, "disagree": 0}, "on_each_pair's_order": {"agree": 8, "disagree": 0, "too_close_to_tell": 2}}, "rev-vdW-DF2 against r²SCAN+rVV10": {"on_each_member's_sign": {"agree": 5, "disagree": 0}, "on_each_pair's_order": {"agree": 8, "disagree": 0, "too_close_to_tell": 2}, "mean_difference": 0.066, "mean_absolute_difference_as_percent_of_the_mean_size": 16.7, "mean_absolute_difference_in_changes_between_members_as_percent_of_their_mean_size": 6.9}, "RPBE-D3 against r²SCAN+rVV10": {"on_each_member's_sign": {"agree": 5, "disagree": 0}, "on_each_pair's_order": {"agree": 8, "disagree": 0, "too_close_to_tell": 2}, "mean_difference": 0.138, "mean_absolute_difference_as_percent_of_the_mean_size": 34.8, "mean_absolute_difference_in_changes_between_members_as_percent_of_their_mean_size": 28.7}, "HSE06-D3 against r²SCAN+rVV10": {"on_each_member's_sign": {"agree": 5, "disagree": 0}, "on_each_pair's_order": {"agree": 8, "disagree": 0, "too_close_to_tell": 2}, "mean_difference": 0.03, "mean_absolute_difference_as_percent_of_the_mean_size": 8.6, "mean_absolute_difference_in_changes_between_members_as_percent_of_their_mean_size": 25.7}, "ωB97M-V against r²SCAN+rVV10": {"on_each_member's_sign": {"agree": 5, "disagree": 0}, "on_each_pair's_order": {"agree": 9, "disagree": 0, "too_close_to_tell": 1}, "mean_difference": 0.028, "mean_absolute_difference_as_percent_of_the_mean_size": 7.1, "mean_absolute_difference_in_changes_between_members_as_percent_of_their_mean_size": 15.8}}}]}